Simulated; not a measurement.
{"formula": "BaB2S6", "space_group": "Cmce", "property": "orbital make-up of the electronic states", "method": {"name": "r²SCAN, with Löwdin's projections of the states", "program": "our DFT code", "known_error": "In our tests on 61 crystals, our DFT code and VASP agreed within 0.05 eV on a centre and 1 point on a share nine times in ten, but another choice of orbitals often changes a share by 10 to 60% of itself, and typically moves a centre by 0.1 eV, or by 0.3 for an early metal's d and 0.7 for a metal's p."}, "notes": ["Our DFT code projects the states on free atoms' orbitals, made orthogonal by Löwdin's method, and our own script averages over energy, so counts and shares are approximate.", "A shell's centre is the mean energy of the middle 80% of its filled states, over all its element's atoms, and its marks are the means around their 10% and 90% points. Its count includes its share of the bonds, so a formally empty shell has one too.", "Energies are from the valence-band top, and states are counted down to −17 eV. A shell may have gaps between its marks, so its centre is a mean and needn't be a level. Weight in a distant band can pull a mark far out, and the centre too.", "The shares of the highest filled and the lowest empty state are means over any states that are degenerate with them. Those within 0.3 eV can differ, since a flatter band nearby can outweigh that state.", "The rest of the states lies in shells that aren't named, such as most elements' outer s, or in no orbital, as between the atoms. Most metals' empty p shells aren't projected on, so their neighbours' counts and shares take in part of that weight.", "The empty d shell of Ba is projected on for the shares, and not for the counts.", "The d shell of Ba is wide enough to take in part of the neighbours' states, so its weight in the filled states can be too high.", "These states are calculated without spin–orbit coupling, which would split Ba 5p.", "The remaining notes are on the crystal's structure and ground state.", "The gap in r²SCAN is typically 20 to 30% too narrow, by our tests."], "structure": {"cell": {"a": 10.687, "b": 7.316, "c": 9.906}, "sites": [["Ba", "4a", 0, 0, 0], ["B", "8d", 0.3857, 0, 0], ["S", "8f", 0, 0.091, 0.3649], ["S", "16g", 0.2115, 0.1872, 0.5855]], "relaxed_in": "r²SCAN", "starting_structure": "a guess, made by putting other elements into another crystal's structure, and relaxing or resizing it with learned potentials"}, "values": {"filled_shells": {"Ba 5p": {"electrons_per_atom": 6.0, "centre_eV": -12.5, "lower_mark_eV": -12.8, "upper_mark_eV": -12.1}, "B 2p": {"electrons_per_atom": 2.3, "centre_eV": null, "lower_mark_eV": null, "upper_mark_eV": -2.3}, "S 3p": {"electrons_per_atom": 4.4, "centre_eV": -3.08, "lower_mark_eV": -7.1, "upper_mark_eV": -0.6}}, "shares_within_0.3_eV_of_the_valence_band_top_percent": {"S 3p": 94, "Ba 5d": 3, "B 2p": 1, "the rest": 2}, "shares_within_0.3_eV_of_the_conduction_band_bottom_percent": {"S 3p": 73, "B 2p": 4, "Ba 5d": 3, "the rest": 20}, "shares_of_the_highest_filled_state_percent": {"S 3p": 97, "B 2p": 1, "the rest": 2}, "shares_of_the_lowest_empty_state_percent": {"S 3p": 75, "B 2p": 1, "the rest": 25}}, "ground_state": {"method": "r²SCAN", "program": "our DFT code", "energy_above_hull_meV_per_atom": 0, "magnetic_order": "none"}, "notes_on_the_results": {"notes": ["Part of B 2p lies far down, among the s bands, which pull its lower mark down to −14.1 eV, and can pull its centre too, which comes out at −6.97 eV, so neither is given as a value.", "The highest energy at which Ba 5p holds most of the states is −12.30 eV, with no empty range between that and the next filled states."]}, "run_times": {"this_property": ["Our DFT code, r²SCAN single point with density of states, 2 runs (18 atoms, 48 k-points, 486-point k-mesh for the density of states): 17 to 21 s each on 16 vCPUs (AMD EPYC).", "Of these, the runs added for the analysis of the shells (methods run: r²SCAN) used 5.6 vCPU-minutes.", "Of these, the runs added for the analysis of the band edges (methods run: r²SCAN) used 4.5 vCPU-minutes.", "A calculation may also rest on runs that weren't added for it."]}}